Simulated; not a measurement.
{"property": "binding of a point defect to a dislocation", "host": "Rh", "host_structure": "fcc", "dislocation": "1/2⟨110⟩ edge dislocation", "burgers_vector": "1/2⟨110⟩, 2.67 Å long", "line": "⟨112⟩", "glide_plane": "{111}", "defect": "Ti in place of Rh", "series": ["Substitutes for Rh, and its vacancy, at the 1/2⟨110⟩ edge dislocation in Rh, by defect", "Ti in place of Rh at the dislocations of Rh, by dislocation", "Substitutional Ti at the 1/2⟨110⟩ edge dislocation in fcc elements, by host"], "definition": "The defect's energy in the perfect crystal less that at its best place found at the core, each over the same cell without it, so that a positive value means attraction. The defect is defined by the atoms added and removed, and may take any shape.", "cell": "A periodic cell of 744 atoms, 9.3 Å long along the line, has two straight dislocations of opposite sign. Each lies 24 Å from the nearest other, and the cell was strained to cancel its mean normal stresses across the line, which leaves shear stresses of up to 1.4 GPa. Like dislocations repeat every 42 Å on a glide plane, which makes a split or spread core narrower than a lone one. One dislocation takes the defect.", "method": "Plane-wave PAW DFT in our DFT code, at 0 K, with no vibrations or spin–orbit coupling. Every run has a cutoff of 330 eV (the middle of its fade, and below the program's default for many elements), with our DFT code's larger frozen core for Rh, and Gaussian smearing of 0.25 eV. PBEsol relaxed the structures, at its own lattice. The values in r²SCAN and RPBE are single points on those, scaled to each one's own volume. Each supercell's energy follows our DFT code's search for lower electronic states, magnetic ones included. The reference is a perfect supercell of 288 atoms with the same length along the line. Forces are under 0.02 eV/Å, with the atoms over 11 Å across the line from the defect held, on a 1×1×2 k-mesh that is shifted by a quarter step. Half-shifted meshes of 2×2×7 and 3×3×7 in the two cells, run from the same moments with no new search, change PBEsol's binding by -0.04 eV, which is added to each method's value. They also decide between places within 0.08 eV.", "search": "At the core the learned potential PET-MAD made 47 relaxations, from unlike sites and from random leaps. DFT relaxed 5 structures: the lowest of those and some sites picked for their strain or bonding. The perfect crystal was searched likewise, with 1 in DFT.", "known_errors": "This kind of calculation narrowly missed its check against measurements. r²SCAN gave 9 of 13 bindings within a factor of 1.5 (median error 18%), while H in Al, N in Fe, O in Ta and Ag in Al were 36 to 70% too weak. Differences between like cases had 13 of 16 signs right, but a median error of 53%, where 50% was allowed. That covers only the hosts Al, Fe, Ni, Cu, Ag, Ta and W. In a test with embedded-atom potentials, this cell bound a vacancy 16% more strongly in Al and 26% more strongly in Cu than a cell over twice as wide. In 5 DFT repeats, a line at least half as long again changed the binding by 0.015 eV (3%) on average. In 11 random cases, a search twice as wide and from another seed changed none by over 0.03 eV (3%). On nine bindings in Al, Cu, Mo and W, eight of them in smaller cells, r²SCAN in VASP differed by 0.012 eV (2%) on average, and by at most 0.035 eV (9%). On 27 in Al, Nb and Ta it differed by 0.029 eV (4%) on average, and most for Fe, whose moments differed too: by 0.12 eV (14%) in Ta, and by 0.23 eV in Nb, where our DFT code found no binding. In 58 tests of r²SCAN, PBEsol and RPBE on small cells, these settings gave forces within 0.5% of those at 600 eV with the default cores.", "binding_energy_eV": {"PBEsol": 0.31, "r²SCAN": 0.31, "RPBE": 0.26}, "agreement": "All find attraction. They span 0.05 eV, or 17% of their mean size.", "by_place": {"about": "PBEsol's binding at each unlike place that it relaxed, on the relaxations' mesh, plus the finer meshes' change of the best place's binding. So the other rows can be 0.1 eV off.", "columns": ["x from the core's middle (Å)", "y", "the clean site's volume (% over the crystal's)", "nearest atoms", "binding (eV)"], "rows": [[1.6, 3.4, 4.6, "12 Rh at 2.59–2.87 Å", 0.31], [-4.1, 1.3, 7.6, "13 Rh at 2.56–3.18 Å", 0.25], [-3.7, -3.1, -3.2, "12 Rh at 2.55–2.70 Å", 0.04], [18.4, -0.3, 0.0, "12 Rh at 2.66–2.68 Å", 0.01, "between the dislocations"], [-4.9, -0.8, -2.3, "11 Rh at 2.51–2.71 Å", -0.05]]}, "structures_in_PBEsol": {"about": "Of the main states. Atoms are given in Å from the guest, with z along the line, and at the core y normal to {111}. The crystal's nearest neighbours are 2.67 Å apart. A Löwdin charge depends on its basis, and suits only a comparison of the two places.", "clean_core": {"atoms_unlike_the_crystal's_by_common_neighbour_analysis_in_4.63_ang_of_line": {"hcp": 10, "other": 8}}, "at_the_core": {"ang_from_the_core's_middle": 3.7, "side": "away from the extra half-plane (stretched)", "clean_site's_Voronoi_volume_percent_over_the_crystal's": 4.6, "nearest_atoms": "12 Rh at 2.59–2.87 Å", "ang_off_its_site": 0.04, "host_atoms_that_moved_over_0.3_bonds": 0, "Lowdin_charge_e": 0.42, "moment_added_to_the_cell_muB": 0.0, "atoms": ["Ti 0.00 0.00 0.00", "Rh -1.45 -2.07 -0.59", "Rh 1.45 -2.06 -0.64", "Rh 1.37 2.19 0.67", "Rh 1.42 0.05 2.28", "Rh -1.42 2.18 0.69", "Rh -1.42 0.04 -2.29", "Rh -0.02 -2.08 1.73", "Rh -1.42 0.05 2.32", "Rh 1.42 0.05 -2.33", "Rh -0.02 2.19 -1.63", "Rh 2.86 0.08 -0.05", "Rh -2.87 0.05 0.01", "Rh -0.02 -2.08 -2.91", "Rh -0.02 2.19 3.01", "Rh 2.89 -2.04 1.61", "Rh 2.77 2.24 -1.64", "Rh -2.85 -2.07 1.72", "Rh -2.83 2.19 -1.62"]}, "in_the_perfect_crystal": {"nearest_atoms": "12 Rh at 2.66–2.67 Å", "ang_off_its_site": 0.0, "host_atoms_that_moved_over_0.3_bonds": 0, "Lowdin_charge_e": 0.39, "moment_added_to_the_cell_muB": 0.0, "atoms": ["Ti 0.00 0.00 0.00", "Rh -1.33 0.00 -2.31", "Rh 1.33 0.00 2.31", "Rh 1.33 0.00 -2.31", "Rh -1.33 0.00 2.31", "Rh -2.66 0.00 0.00", "Rh 2.66 0.00 0.00", "Rh 0.00 2.17 -1.54", "Rh 0.00 -2.18 1.54", "Rh 1.33 2.18 0.77", "Rh -1.33 2.18 0.77", "Rh -1.33 -2.18 -0.77", "Rh 1.33 -2.18 -0.77", "Rh -2.67 2.18 -1.54", "Rh 2.67 2.18 -1.54", "Rh 2.67 -2.18 1.54", "Rh -2.67 -2.18 1.54", "Rh 0.00 -2.18 -3.08", "Rh 0.00 2.18 3.08"]}}, "run_times": ["PBEsol relaxation of the host alone in the dipole's cell, with a search for lower electronic states, in our DFT code (744 atoms): 226 s on one H200.", "a search of a defect's sites and shapes, with the learned potential PET-MAD, 2 runs (288 to 744 atoms): 99 to 203 s each on 16 vCPUs (AMD EPYC).", "PBEsol relaxation of the defect in the dipole's cell, with a search for lower electronic states, in our DFT code, 3 runs (744 atoms): 216 to 232 s each on one H200.", "PBEsol relaxation of the defect in the dipole's cell, with a search for lower electronic states, in our DFT code, 2 runs (744 atoms): 239 to 243 s each on one H100.", "PBEsol single point of the host alone in the dipole's cell, on a finer mesh, in our DFT code (744 atoms): 194 s on one H200.", "PBEsol single point of the defect in the dipole's cell, on a finer mesh, in our DFT code, which lacked memory, which ended unfinished: 3 s on 32 vCPUs (Intel Xeon).", "PBEsol single point of the defect in the dipole's cell, on a finer mesh, in our DFT code, 3 runs (744 atoms): 115 to 202 s each on one H200.", "PBEsol single point of the host alone in the dipole's cell, on a finer mesh, in our DFT code (744 atoms): 136 s on one H100.", "r²SCAN single point of the defect in the dipole's cell, with a search for lower electronic states, in our DFT code (744 atoms): 365 s on one H200.", "r²SCAN single point of the host alone in the dipole's cell, with a search for lower electronic states, in our DFT code (744 atoms): 344 s on one H200.", "RPBE single point of the defect in the dipole's cell, with a search for lower electronic states, in our DFT code (744 atoms): 226 s on one H200.", "RPBE single point of the host alone in the dipole's cell, with a search for lower electronic states, in our DFT code (744 atoms): 210 s on one H200.", "PBEsol relaxation of the host alone in the perfect supercell, with a search for lower electronic states, in our DFT code (288 atoms): 783 s on 16 vCPUs (AMD EPYC).", "PBEsol relaxation of the defect in the perfect supercell, with a search for lower electronic states, in our DFT code (288 atoms): 1,218 s on 16 vCPUs (AMD EPYC).", "PBEsol single point of the host alone in the perfect supercell, on a finer mesh, in our DFT code (288 atoms): 35 s on one H200.", "PBEsol single point of the defect in the perfect supercell, on a finer mesh, in our DFT code (288 atoms): 31 s on one H200.", "r²SCAN single point of the defect in the perfect supercell, with a search for lower electronic states, in our DFT code (288 atoms): 2,262 s on 16 vCPUs (AMD EPYC).", "r²SCAN single point of the host alone in the perfect supercell, with a search for lower electronic states, in our DFT code (288 atoms): 1,391 s on 16 vCPUs (AMD EPYC).", "RPBE single point of the defect in the perfect supercell, with a search for lower electronic states, in our DFT code (288 atoms): 1,467 s on 16 vCPUs (AMD EPYC).", "RPBE single point of the host alone in the perfect supercell, with a search for lower electronic states, in our DFT code (288 atoms): 789 s on 16 vCPUs (AMD EPYC)."]}